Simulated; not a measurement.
{"title": "Ordered monolayers of R–COOH (R = pentafluorophenyl) on bare NiAl(110)", "method": "Plane-wave PAW DFT in VASP 6.6.1, at 0 K with no vibrations. rev-vdW-DF2 relaxed the structures, and r²SCAN+rVV10, optB88-vdW and BEEF-vdW are single points on those. The three vdW-DFs use VASP's recommended PAW datasets at 500 eV, and r²SCAN+rVV10 harder ones at 600 eV. The single points have real-space projectors, a dipole correction and on a metal a finer mesh of k-points than the relaxations. Smearing is Gaussian, of 0.15 eV on a metal and otherwise 0.03, and energies are extrapolated to none. At each density, rigid molecules with extended chains were packed from random starts, the learned potential PET-MAD-S with D3 relaxed and varied the best of those, and DFT relaxed the lowest few. The free molecule is the lowest of up to four conformers, with its chain extended. Further searches started with a ring lying flat on the face, and at each density also with an upright molecule beside it. That one had to stay bound to the face.", "known_errors": "This kind of calculation missed our marks against measured monolayers, each of which was compared at its measured density, or else at the one with the lowest energy per molecule. For 33 layers the change of work function was off by 0.5 to 0.6 eV (69 to 87%, by the functional), mostly too negative, which is about as poor as guessing one value. Only 8 of those were measured from a clean face, and there rev-vdW-DF2 was off by 0.4 eV (56%). The tilts of 22 were off by 23° (109%), mostly too large. The thicknesses of 13 were off by 18%, and the densities of 18 by 19%, both mostly too small. The energies are unchecked. A second, harder search of 55 random layers found a packing over 0.1 eV lower for 3 of them, by up to 0.3 eV (16%). It moved their changes of work function, which depend strongly on the packing, by about 0.14 eV (12%) on average, and by up to 1.6 eV. Finer k-points moved 16 layers' energies by at most 0.02 eV (0.3% on average). The layer is a perfect crystal with at most three molecules in its cell, on a flat face. So small a cell can space the heads unevenly, which overstates a layer's crowding. A real layer has disordered chains, domains and pinholes, and may rebuild the face, as thiolates do on Cu, Ag and Au by binding adatoms. The search started from the stated form of the head, with acidic protons free to move, so another form may be lower. No barrier to forming the layer, or to its falling apart, was calculated. The energies leave out the entropy that a gas loses on binding, and any solvent, so they don't by themselves say which density forms. ", "face": {"name": "bare NiAl(110)", "made": "The slab was cut from the bulk crystal, with 4 atomic layers. The lowest 2 are held at the bulk's places. It keeps the lattice constants of r²SCAN+rVV10, and was relaxed again in each layer's own cell."}, "molecule": {"formula": "C₇HF₅O₂", "smiles": "OC(=O)c1c(F)c(F)c(F)c(F)c1F", "R": "pentafluorophenyl"}, "equation": "R–COOH → RCOO* + ½ H₂", "notation": "* marks what is on the face, and a negative energy is downhill from the clean face and the gas. A tilt is from the face's normal, and the thickness runs from the clean face's highest atom to each molecule's highest, both other than H, and is averaged over the cell's molecules. The change of work function is that of the vacuum level over the face, against that under the slab.", "layers": [{"molecules_per_nm²": 4.33, "area_per_molecule_Å²": 23.1, "molecules_in_the_cell": 2, "k_points": "6×6", "energy_of_the_equation_per_molecule_eV": {"rev-vdW-DF2": -1.93, "r²SCAN+rVV10": -2.06, "optB88-vdW": -2.29, "BEEF-vdW": -1.73}, "energy_per_area_in_rev-vdW-DF2_eV_per_nm²": -8.3, "change_of_work_function_eV": {"rev-vdW-DF2": -0.15, "r²SCAN+rVV10": -0.36, "optB88-vdW": -0.08, "BEEF-vdW": -0.03}, "work_function_of_the_clean_slab_eV": {"rev-vdW-DF2": 4.89, "r²SCAN+rVV10": 4.86, "optB88-vdW": 4.88, "BEEF-vdW": 4.89}, "tilt_of_each_tail_degrees": [9, 10], "thickness_Å": 8.2, "each_molecule's_bonds_to_the_face_Å": ["O–Al 1.88, O–Al 1.90", "O–Al 1.89, O–Al 1.92"], "packings_relaxed_with_the_potential": 80, "DFT's_other_packings_above_it_eV_per_molecule": [0.01, 0.02]}, {"molecules_per_nm²": 3.46, "area_per_molecule_Å²": 28.9, "molecules_in_the_cell": 2, "k_points": "4×8", "energy_of_the_equation_per_molecule_eV": {"rev-vdW-DF2": -1.92, "r²SCAN+rVV10": -1.98, "optB88-vdW": -2.23, "BEEF-vdW": -1.78}, "energy_per_area_in_rev-vdW-DF2_eV_per_nm²": -6.7, "change_of_work_function_eV": {"rev-vdW-DF2": -0.3, "r²SCAN+rVV10": -0.5, "optB88-vdW": -0.24, "BEEF-vdW": -0.19}, "work_function_of_the_clean_slab_eV": {"rev-vdW-DF2": 4.91, "r²SCAN+rVV10": 4.88, "optB88-vdW": 4.89, "BEEF-vdW": 4.91}, "tilt_of_each_tail_degrees": [14, 8], "thickness_Å": 8.2, "each_molecule's_bonds_to_the_face_Å": ["O–Al 1.89, O–Al 1.90", "O–Al 1.88, O–Al 1.89"], "packings_relaxed_with_the_potential": 80, "DFT's_other_packings_above_it_eV_per_molecule": [0.05]}, {"molecules_per_nm²": 2.89, "area_per_molecule_Å²": 34.6, "molecules_in_the_cell": 1, "k_points": "6×8", "energy_of_the_equation_per_molecule_eV": {"rev-vdW-DF2": -1.85, "r²SCAN+rVV10": -1.92, "optB88-vdW": -2.12, "BEEF-vdW": -1.69}, "energy_per_area_in_rev-vdW-DF2_eV_per_nm²": -5.3, "change_of_work_function_eV": {"rev-vdW-DF2": -0.31, "r²SCAN+rVV10": -0.5, "optB88-vdW": -0.26, "BEEF-vdW": -0.21}, "work_function_of_the_clean_slab_eV": {"rev-vdW-DF2": 4.91, "r²SCAN+rVV10": 4.87, "optB88-vdW": 4.9, "BEEF-vdW": 4.91}, "tilt_of_each_tail_degrees": [6], "thickness_Å": 8.3, "each_molecule's_bonds_to_the_face_Å": ["O–Al 1.89, O–Al 1.89"], "packings_relaxed_with_the_potential": 64, "DFT's_other_packings_above_it_eV_per_molecule": [0.09, 0.09]}], "between_the_densities": {"molecules_per_nm²_with_the_lowest_energy_per_molecule": {"rev-vdW-DF2": 4.33, "r²SCAN+rVV10": 4.33, "optB88-vdW": 4.33, "BEEF-vdW": 3.46}, "one_density_is_within_0.05_eV_of_the_lowest_in_every_method": false, "energy_of_each_added_molecule_eV": {"from 2.89 to 3.46 per nm²": {"rev-vdW-DF2": -2.3, "r²SCAN+rVV10": -2.3, "optB88-vdW": -2.8, "BEEF-vdW": -2.2}, "from 3.46 to 4.33 per nm²": {"rev-vdW-DF2": -1.9, "r²SCAN+rVV10": -2.4, "optB88-vdW": -2.5, "BEEF-vdW": -1.5}}, "note": "An added molecule's energy is a small difference between two layers, which magnifies their errors several times."}, "structure_of_one_layer": {"molecules_per_nm²": 3.46, "cell_Å": [[-8.572, 8.082, 0.0], [-2.857, -4.041, 0.0], [0.0, 0.0, 30.0]], "atoms_Å": ["Ni -2.86 2.02 1.00 held", "Al -4.29 4.04 1.00 held", "Ni -5.71 4.04 3.02 held", "Al -7.14 2.02 3.02 held", "Ni -8.56 2.03 5.03", "Al -7.15 4.05 5.03", "Ni -8.57 4.04 6.93", "Al -7.14 6.06 7.19", "Ni -8.57 6.06 1.00 held", "Al -1.43 0.00 1.00 held", "Ni -2.86 0.00 3.02 held", "Al -4.29 -2.02 3.02 held", "Ni -2.85 2.02 5.04", "Al -4.29 0.00 5.02", "Ni -5.70 -0.03 6.91", "Al -4.28 2.02 7.40", "Ni -2.86 -2.02 1.00 held", "Al -4.29 0.00 1.00 held", "Ni -5.71 0.00 3.02 held", "Al -4.29 2.02 3.02 held", "Ni -5.71 2.03 5.15", "Al -4.28 4.04 5.04", "Ni -5.73 4.07 6.90", "Al -7.17 2.01 7.36", "Ni -8.57 2.02 1.00 held", "Al -10.00 4.04 1.00 held", "Ni 0.00 0.00 3.02 held", "Al -1.43 -2.02 3.02 held", "Ni -2.86 -2.02 5.15", "Al -1.43 -0.00 5.04", "Ni -2.88 0.03 6.91", "Al -4.30 -2.03 7.39", "Ni -5.71 2.02 1.00 held", "Al -7.14 4.04 1.00 held", "Ni -8.57 4.04 3.02 held", "Al -7.14 6.06 3.02 held", "Ni -8.58 6.05 5.03", "Al -10.00 4.04 5.02", "Ni 0.01 -0.03 6.90", "Al -1.40 -2.01 7.36", "O -6.88 2.15 9.22", "C -5.77 2.30 9.83", "O -4.63 2.19 9.26", "C -5.81 2.66 11.26", "C -4.67 3.13 11.95", "F -3.50 3.35 11.32", "C -4.70 3.46 13.30", "F -3.58 3.90 13.92", "C -5.89 3.36 14.02", "F -5.93 3.68 15.32", "C -7.05 2.93 13.37", "F -8.20 2.81 14.05", "C -7.00 2.59 12.02", "F -8.15 2.14 11.48", "O -3.96 -2.14 9.24", "C -2.82 -2.21 9.83", "O -1.70 -2.11 9.21", "C -2.79 -2.44 11.29", "C -1.62 -2.26 12.05", "F -0.46 -1.84 11.49", "C -1.59 -2.45 13.43", "F -0.45 -2.23 14.12", "C -2.75 -2.83 14.10", "F -2.73 -3.00 15.43", "C -3.92 -3.04 13.38", "F -5.04 -3.44 14.02", "C -3.94 -2.86 12.00", "F -5.09 -3.17 11.37"]}, "run_times": ["rev-vdW-DF2 relaxation of a molecule in VASP, with the learned potential PET-MAD-S choosing the steps, 2 runs (15 atoms): 304 to 451 s each on 32 vCPUs (AMD EPYC).", "single points of a molecule in VASP, in rev-vdW-DF2, optB88-vdW, BEEF-vdW (15 atoms): 378 s on 32 vCPUs (AMD EPYC).", "single points of a molecule in VASP, in r²SCAN+rVV10 (15 atoms): 400 s on 32 vCPUs (AMD EPYC).", "rev-vdW-DF2 relaxation of a molecule in VASP, with the learned potential PET-MAD-S choosing the steps (2 atoms): 160 s on 8 vCPUs (AMD EPYC).", "single points of a molecule in VASP, in rev-vdW-DF2, optB88-vdW, BEEF-vdW (2 atoms): 206 s on 8 vCPUs (AMD EPYC).", "single points of a molecule in VASP, in r²SCAN+rVV10 (2 atoms): 183 s on 8 vCPUs (AMD EPYC).", "search over packings with the learned potential PET-MAD-S and D3, 5 runs (60 to 76 atoms): 214 to 526 s each on 32 vCPUs (AMD EPYC, Intel Xeon).", "rev-vdW-DF2 relaxation in VASP, with the learned potential PET-MAD-S choosing the steps, 6 runs (60 to 68 atoms): 728 to 5,380 s each on 32 vCPUs (AMD EPYC).", "rev-vdW-DF2 relaxation in VASP, with the learned potential PET-MAD-S choosing the steps, 12 runs (24 to 40 atoms): 455 to 1,758 s each on 16 vCPUs (AMD EPYC, Intel Xeon).", "single points in VASP, in rev-vdW-DF2, optB88-vdW, BEEF-vdW, 5 runs (60 to 68 atoms): 1,805 to 2,677 s each on 32 vCPUs (AMD EPYC).", "single points in VASP, in rev-vdW-DF2, optB88-vdW, BEEF-vdW, 7 runs (24 to 40 atoms): 1,207 to 2,716 s each on 16 vCPUs (AMD EPYC, Intel Xeon).", "single points in VASP, in r²SCAN+rVV10, 6 runs (24 to 68 atoms): 2,941 to 6,648 s each on 32 vCPUs (AMD EPYC, Intel Xeon).", "single points in VASP, in rev-vdW-DF2, with spin, 2 runs (60 to 68 atoms): 650 to 712 s each on 32 vCPUs (Intel Xeon).", "search over packings with the learned potential PET-MAD-S and D3, 2 runs (38 atoms): 188 to 202 s each on 16 vCPUs (AMD EPYC, Intel Xeon).", "single points in VASP, in rev-vdW-DF2, with spin (38 atoms): 477 s on 16 vCPUs (Intel Xeon)."]}